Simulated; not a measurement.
{"formula": "La2Ge9", "space_group": "Pmmn", "property": "Bader charges", "method": {"name": "r²SCAN, with Bader's analysis of the density", "program": "our DFT code", "known_error": "In our tests on over 100 crystals, our DFT code's and VASP's mean charges of an element differed by 0.01 e in the median, and by about 0.3 e at most, in perchlorates, where our DFT code's match a calculation with all the electrons."}, "notes": ["Sites are numbered by element in the order of the structure's list, and are given only where an element's atoms differ by 0.05 e or more.", "A Bader charge is not an oxidation state: in a salt it's usually smaller, and in an alloy it also counts how the atoms share the space.", "Our own script averages the atoms' charges, and gives any maximum of the density on a bond between two like atoms of a non-metal or metalloid to those atoms.", "Electrons between the atoms, as in an electride, count as an atom's unless the density has a maximum there."], "structure": {"origin_choice": 2, "cell": {"a": 3.982, "b": 9.844, "c": 12.573}, "sites": [["La", "2a", 0.25, 0.25, 0.1174], ["La", "2a", 0.25, 0.25, 0.6273], ["Ge", "2a", 0.25, 0.25, 0.8713], ["Ge", "4e", 0.25, 0.5598, 0.231], ["Ge", "4e", 0.25, 0.5725, 0.5221], ["Ge", "4e", 0.25, 0.5766, 0.0311], ["Ge", "4e", 0.25, 0.5889, 0.718]], "relaxed_in": "r²SCAN", "starting_structure": "a guess, made by putting other elements into another crystal's structure, and relaxing or resizing it with learned potentials"}, "values": {"mean_charges_e": {"La": 1.47, "Ge": -0.33}, "charges_of_unlike_sites_e": {"Ge1": -0.18, "Ge2": -0.34, "Ge3": -0.36, "Ge4": -0.36, "Ge5": -0.32}, "mean_basin_volumes_Å3": {"La": 22.5, "Ge": 22.4}}, "ground_state": {"method": "r²SCAN", "program": "our DFT code", "energy_above_hull_meV_per_atom": 73, "magnetic_order": "none"}, "run_times": {"this_property": ["Our DFT code, r²SCAN single point with Bader charges (22 atoms, 192 k-points): 55 s on 16 vCPUs (Intel Xeon)."]}}